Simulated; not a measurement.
{"material": "Pnma CaSc₂O₄(001) on R-3m YOF(0001)", "family": "junctions of semiconductors and insulators", "design": {"substrate": "YOF", "film": "CaSc2O4", "fit": 1}, "method": "One abrupt interface between two stoichiometric slabs in vacuum, at 0 K, with the film strained to the substrate. Indices are on the axes of each space group's standard setting. Each crystal was relaxed beforehand in r²SCAN+rVV10 in VASP. The learned potential PET-MAD ranked its faces and endings, and with D3 chose the arrangement, and but for magnetic metals and some other magnets set the film's thinning and inner displacements and each slab's far face, which DFT holds as they are. r²SCAN+rVV10 in our DFT code (PAW, 480 eV, dipole correction) relaxed up to 6 Å on each side of the interface, and the same atoms of each slab alone, for up to three pairs of endings. The values are those of the pair with the highest work of separation less the cost of its two cuts, which is the potential's less what the bare slabs gain in DFT. Band edges are those of the unstrained bulk crystals in HSE06, plus any spin–orbit shift from r²SCAN in VASP, lined up by the atoms' potentials in each slab's middle, and followed to the interface along any field there.", "check_against_measurements": {"summary": "The valence offsets were compared with published measurements on 103 pairs, whatever face was measured, and the conduction offsets on 40, many of them derived from measured gaps. They were 0.91 and 0.93 eV off (root mean square). Half of the valence offsets were within 0.38 eV, but 19 missed by over 1 eV, and the worst by 3.9 eV. Sorted afterwards, those with a face that is said to be made neutral by a partly filled plane, or with a warning of a field, did no better than predicting no change, and those with a gap of over 6 eV were about 1.2 eV off. The work and the dipole are unchecked. About a fifth of the library was added after this comparison: most of its magnets, ordered alloys and semimetals, every crystal of over 24 atoms, and those with Pr, Nd or a noble gas.", "properties": {"valence offset": {"bar": "missed, with a mean error in a change of 0.92 eV, against a bar of 0.35 and 1.76 for predicting no change", "least_change_taken_as_resolved": "0.95 eV"}, "conduction offset": {"bar": "missed, with a mean error in a change of 0.70 eV, against a bar of 0.35 and 1.42 for predicting no change", "least_change_taken_as_resolved": "0.95 eV"}}}, "known_limit": "Our DFT code often warns that a k-mesh, which is shifted off Γ, lacks the crystal's symmetry. For 107 bulk crystals with that warning, the HSE06 gaps were within 0.1 eV of VASP's. Its effect on the slabs is untested.", "warnings": ["Only those faces of CaSc₂O₄ that have small cells were tried, so it may have one of lower energy.", "Nothing tests how far the two crystals would react in time, or whether this interface could be grown. Other faces, endings or oxygen contents can give very different values."], "caution": "Some of these results are doubtful; see the notes after them.", "substrate": {"formula": "YOF", "space_group": "R-3m", "lattice_lengths_A": [3.786, 3.786, 18.832], "face": "(0001)", "cells_in_the_ending": 1, "outer_planes_before_relaxing": "F, Y at 1.0 Å, O at 1.6 Å", "on_the_relaxed_bare_face": "each element's outermost atom lies at a depth of 0.0 Å for F, 1.1 Å for Y and 1.6 Å for O", "hse06_gap_eV": 6.66, "r2scan_rvv10_gap_without_spin_orbit_coupling_eV": 5.47, "spin_orbit_coupling_included": true, "bare_ionisation_energy_eV": 7.53, "bare_electron_affinity_eV": 0.87}, "film": {"formula": "CaSc2O4", "space_group": "Pnma", "lattice_lengths_A": [9.422, 3.139, 11.103], "face": "(001)", "cells_in_the_ending": 1, "outer_planes_before_relaxing": "O, CaO at 0.6 Å, Sc₂ at 1.2 Å, O at 1.6 Å", "on_the_relaxed_bare_face": "each element's outermost atom lies at a depth of 0.0 Å for O, 0.8 Å for Ca and 0.9 Å for Sc", "note": "The lattice lengths are the unstrained crystal's, and the bare levels the strained film's.", "hse06_gap_eV": 5.2, "r2scan_rvv10_gap_without_spin_orbit_coupling_eV": 3.99, "spin_orbit_coupling_included": false, "bare_ionisation_energy_eV": 6.68, "bare_electron_affinity_eV": 1.49}, "fit": "2 cells of CaSc₂O₄(001) on 5 of YOF(0001), with [010] along [10-10], in 62.1 Å² and 202 atoms; the film is strained by +4.4% and +0.5% in the plane and −1.4% along its normal", "values": {"valence_offset_eV": 1.02, "conduction_offset_eV": -0.45, "work_of_separation_J_per_m2": 1.05, "shortest_distance_across_A": 2.1, "interface_dipole_eV": 0.17, "alignment": "straddling (type I), with the lower conduction edge in CaSc₂O₄ and the higher valence edge in CaSc₂O₄"}, "standard_errors": {}, "definitions": {"valence_offset_eV": "The film's valence edge less the substrate's.", "conduction_offset_eV": "The film's conduction edge less the substrate's.", "work_of_separation_J_per_m2": "The energy to part the interface into two relaxed slabs, with the film still strained.", "shortest_distance_across_A": "The shortest distance between an atom of the substrate and one of the film.", "interface_dipole_eV": "How far joining raises the film's levels against the substrate's, from where a common vacuum level puts them."}, "search": ["the learned potential PET-MAD, with D3's dispersion, relaxed 32 placings, and has a work of separation of 1.26 J/m² for this one", "YOF ends, before relaxing and in one cell of its face, in F, Y at 1.0 Å, O at 1.6 Å", "CaSc₂O₄ ends, before relaxing and in one cell of its face, in O, CaO at 0.6 Å, Sc₂ at 1.2 Å, O at 1.6 Å"], "other_endings": [], "bonding": "shortest distance across 2.10 Å (Sc–F, the film's atom first); contacts within 1.17 times their covalent radii and 0.7 Å of both atoms' shortest: Sc–F 3.2 per nm² at 2.10–2.46 Å, O–Y 3.2 per nm² at 2.22–2.35 Å, Ca–F 8.1 per nm² at 2.25–2.51 Å", "structure": {"cell_A": [[0.0, 6.558, 0.0], [-9.465, -3.279, 0.0], [0.0, 0.0, 53.76]], "symbols": "F Y O O Y F F Y O O Y F F Y O O Y F F Y O O Y F F Y O O Y F F Y O O Y F F Y O O Y F F Y O O Y F F Y O O Y F F Y O O Y F F Y O O Y F F Y O O Y F F Y O O Y F F Y O O Y F F Y O O Y F O O Ca Sc Sc O O O O Sc Sc Ca O O O O Ca Sc Sc O O O O Sc Sc Ca O O O O Ca Sc Sc O O O O Sc Sc Ca O O O O Ca Sc Sc O O O O Sc Sc Ca O O O O Ca Sc Sc O O O O Sc Sc Ca O O O O Ca Sc Sc O O O O Sc Sc Ca O O O O Ca Sc Sc O O O O Sc Sc Ca O O O O Ca Sc Sc O O O O Sc Sc Ca O O", "substrate_atoms": 90, "positions_from_the_learned_potential_A": [[-5.68, 1.1, 7.02], [-7.57, 2.19, 8.08], [-7.57, 0.0, 8.66], [-7.57, 2.19, 10.34], [-0.0, 0.0, 10.9], [-5.68, 1.09, 11.96], [-5.68, 3.28, 13.32], [-5.68, 1.09, 14.37], [-7.57, 2.19, 14.92], [-5.68, 1.09, 16.64], [-7.57, 2.19, 17.19], [-7.57, 0.0, 18.24], [-7.56, 2.19, 19.61], [-0.01, 6.54, 20.62], [-5.72, 1.12, 21.24], [-5.61, 3.32, 23.05], [-5.72, 1.14, 23.6], [-7.63, 2.11, 24.35], [-1.89, 1.1, 7.02], [-3.79, 2.19, 8.08], [-3.78, 0.0, 8.66], [-3.79, 2.19, 10.34], [-5.68, 3.28, 10.9], [-1.89, 1.09, 11.96], [-1.89, 3.28, 13.32], [-1.89, 1.09, 14.37], [-3.79, 2.19, 14.92], [-1.89, 1.09, 16.64], [-3.79, 2.19, 17.19], [-3.79, 0.0, 18.24], [-3.8, 2.21, 19.64], [-5.67, 3.27, 20.68], [-1.92, 1.12, 21.21], [-1.85, 3.37, 22.89], [-1.88, 1.17, 23.42], [-2.89, 2.91, 25.09], [-3.78, 4.38, 7.02], [-5.68, -1.09, 8.08], [-5.68, 3.28, 8.66], [-5.68, -1.09, 10.34], [-7.57, 0.0, 10.9], [-3.79, 4.37, 11.96], [-3.79, -0.0, 13.32], [-3.79, 4.37, 14.37], [-5.68, -1.09, 14.92], [-3.79, 4.37, 16.64], [-5.68, -1.09, 17.19], [-5.68, 3.28, 18.24], [-5.69, -1.1, 19.64], [-7.53, -0.05, 20.64], [-3.81, 4.41, 21.26], [-3.84, 0.08, 22.97], [-3.81, 4.46, 23.59], [-2.49, -0.23, 25.09], [-7.57, -2.18, 7.02], [-9.46, -1.09, 8.08], [-9.46, 3.28, 8.66], [-9.46, -1.09, 10.34], [-1.89, 3.28, 10.9], [-7.57, -2.19, 11.96], [-7.57, -0.0, 13.32], [-7.57, -2.19, 14.37], [-9.47, -1.09, 14.92], [-7.57, -2.19, 16.64], [-9.47, -1.09, 17.19], [-9.47, -3.28, 18.24], [-9.45, -1.13, 19.63], [-1.91, 3.32, 20.63], [-7.58, -2.26, 21.28], [-7.49, -0.17, 23.03], [-7.65, -2.32, 23.52], [-0.03, 1.85, 24.79], [-9.46, 1.1, 7.02], [-1.89, 5.46, 8.08], [-1.89, 3.28, 8.66], [-1.89, 5.47, 10.34], [-3.79, 0.0, 10.9], [-9.47, 1.09, 11.96], [-0.0, 6.56, 13.32], [-9.47, 1.09, 14.37], [-1.89, 5.46, 14.92], [-0.0, 4.37, 16.64], [-1.89, 5.46, 17.19], [-1.89, 3.28, 18.24], [-1.9, 5.47, 19.65], [-3.83, 0.02, 20.68], [-9.39, 1.06, 21.16], [-0.11, 6.49, 22.91], [-9.37, 1.01, 23.39], [-0.55, 4.69, 25.41], [-9.45, -1.75, 46.74], [-2.85, 3.17, 46.09], [-7.34, 1.52, 45.96], [-3.96, 1.53, 45.7], [-0.76, 3.17, 45.85], [-5.58, 3.16, 45.63], [-8.35, 3.16, 44.69], [-1.28, 1.52, 44.23], [-4.18, 1.52, 43.74], [-8.93, 1.52, 43.32], [-5.61, 3.16, 43.37], [-2.45, 3.17, 42.99], [-6.83, 1.52, 42.72], [-9.4, 3.16, 42.15], [-4.72, 3.16, 41.49], [-2.17, 1.51, 41.0], [-7.26, 3.17, 40.78], [-0.88, 3.15, 40.34], [-4.19, 1.53, 40.32], [-8.92, 1.53, 39.97], [-6.09, 1.51, 39.39], [-3.76, 3.17, 38.86], [-0.92, 3.15, 38.28], [-5.65, 3.15, 37.93], [-8.97, 1.53, 37.9], [-2.6, 1.51, 37.47], [-7.68, 3.16, 37.25], [-5.13, 1.52, 36.76], [-0.39, 1.52, 36.02], [-2.95, 3.16, 35.53], [-7.33, 1.51, 35.31], [-4.24, 1.53, 34.87], [-0.92, 3.15, 34.85], [-5.66, 3.15, 34.49], [-8.49, 3.17, 33.91], [-1.36, 1.51, 33.39], [-4.19, 1.53, 32.81], [-8.93, 1.53, 32.46], [-5.61, 3.15, 32.43], [-2.52, 3.17, 31.99], [-6.9, 1.51, 31.78], [-9.46, 3.16, 31.29], [-4.71, 3.16, 30.58], [-2.17, 1.52, 30.07], [-7.22, 3.19, 29.75], [-0.88, 3.15, 29.42], [-4.23, 1.52, 29.42], [-8.91, 1.53, 29.05], [-6.05, 1.53, 28.45], [-3.78, 3.14, 27.96], [-0.96, 3.03, 27.41], [-5.6, 3.14, 26.88], [-8.72, 1.62, 27.04], [-2.65, 1.43, 26.76], [-7.64, 3.29, 26.69], [-5.14, 1.43, 25.75], [-9.45, 1.53, 46.74], [-2.85, -0.11, 46.09], [-7.34, -1.75, 45.96], [-3.96, 4.81, 45.7], [-0.76, -0.11, 45.85], [-5.58, -0.12, 45.63], [-8.35, -0.12, 44.69], [-1.28, 4.8, 44.23], [-4.18, 4.8, 43.74], [-8.93, -1.75, 43.32], [-5.61, -0.12, 43.37], [-2.45, -0.11, 42.99], [-6.83, -1.75, 42.72], [-9.4, -0.12, 42.15], [-4.72, -0.12, 41.49], [-2.17, 4.79, 41.0], [-7.26, -0.11, 40.78], [-0.88, -0.13, 40.34], [-4.19, 4.81, 40.32], [-8.92, -1.75, 39.97], [-6.09, -1.77, 39.39], [-3.76, -0.11, 38.86], [-0.92, -0.13, 38.28], [-5.65, -0.12, 37.93], [-8.97, -1.75, 37.9], [-2.6, 4.79, 37.47], [-7.68, -0.11, 37.25], [-5.13, -1.76, 36.76], [-0.39, 4.8, 36.02], [-2.95, -0.11, 35.53], [-7.33, -1.77, 35.31], [-4.24, 4.81, 34.87], [-0.92, -0.13, 34.85], [-5.66, -0.13, 34.49], [-8.49, -0.11, 33.91], [-1.36, 4.79, 33.39], [-4.19, 4.81, 32.81], [-8.93, -1.75, 32.46], [-5.61, -0.13, 32.43], [-2.52, -0.11, 31.99], [-6.9, -1.77, 31.78], [-9.46, -0.12, 31.29], [-4.71, -0.12, 30.58], [-2.15, 4.8, 30.04], [-7.23, -0.1, 29.76], [-0.86, -0.11, 29.41], [-4.2, 4.8, 29.39], [-8.87, -1.74, 29.1], [-6.01, -1.75, 28.44], [-3.75, -0.16, 27.97], [-0.87, -0.05, 27.38], [-5.63, -0.19, 26.94], [-8.89, -1.68, 27.07], [-2.48, 4.71, 26.72], [-7.67, -0.09, 26.69], [-5.02, 4.79, 25.64]], "relaxed_positions_A": [[-5.68, 1.1, 7.02], [-7.57, 2.19, 8.08], [-7.57, 0.0, 8.66], [-7.57, 2.19, 10.34], [-0.0, 0.0, 10.9], [-5.68, 1.09, 11.96], [-5.68, 3.28, 13.32], [-5.68, 1.09, 14.37], [-7.57, 2.19, 14.92], [-5.68, 1.09, 16.64], [-7.57, 2.19, 17.19], [-7.57, 0.0, 18.24], [-7.56, 2.19, 19.58], [-0.0, 6.53, 20.63], [-5.72, 1.11, 21.22], [-5.6, 3.31, 23.02], [-5.71, 1.13, 23.6], [-7.62, 2.09, 24.28], [-1.89, 1.1, 7.02], [-3.79, 2.19, 8.08], [-3.78, 0.0, 8.66], [-3.79, 2.19, 10.34], [-5.68, 3.28, 10.9], [-1.89, 1.09, 11.96], [-1.89, 3.28, 13.32], [-1.89, 1.09, 14.37], [-3.79, 2.19, 14.92], [-1.89, 1.09, 16.64], [-3.79, 2.19, 17.19], [-3.79, 0.0, 18.24], [-3.8, 2.21, 19.61], [-5.67, 3.27, 20.69], [-1.91, 1.12, 21.19], [-1.86, 3.37, 22.85], [-1.88, 1.18, 23.41], [-2.88, 2.91, 25.05], [-3.78, 4.38, 7.02], [-5.68, -1.09, 8.08], [-5.68, 3.28, 8.66], [-5.68, -1.09, 10.34], [-7.57, 0.0, 10.9], [-3.79, 4.37, 11.96], [-3.79, 0.0, 13.32], [-3.79, 4.37, 14.37], [-5.68, -1.09, 14.92], [-3.79, 4.37, 16.64], [-5.68, -1.09, 17.19], [-5.68, 3.28, 18.24], [-5.7, -1.11, 19.61], [-7.53, -0.06, 20.65], [-3.81, 4.42, 21.23], [-3.84, 0.08, 22.94], [-3.82, 4.47, 23.6], [-2.51, -0.21, 25.08], [-7.57, -2.18, 7.02], [-9.46, -1.09, 8.08], [-9.46, 3.28, 8.66], [-9.46, -1.09, 10.34], [-1.89, 3.28, 10.9], [-7.57, -2.19, 11.96], [-7.57, 0.0, 13.32], [-7.57, -2.19, 14.37], [-9.47, -1.09, 14.92], [-7.57, -2.19, 16.64], [-9.47, -1.09, 17.19], [-9.47, -3.28, 18.24], [-9.44, -1.13, 19.6], [-1.91, 3.32, 20.63], [-7.58, -2.27, 21.28], [-7.47, -0.19, 23.0], [-7.64, -2.34, 23.55], [-0.02, 1.92, 24.69], [-9.46, 1.1, 7.02], [-1.89, 5.46, 8.08], [-1.89, 3.28, 8.66], [-1.89, 5.47, 10.34], [-3.79, 0.0, 10.9], [-9.47, 1.09, 11.96], [0.0, 6.56, 13.32], [-9.47, 1.09, 14.37], [-1.89, 5.46, 14.92], [0.0, 4.37, 16.64], [-1.89, 5.46, 17.19], [-1.89, 3.28, 18.24], [-1.89, 5.47, 19.62], [-3.82, 0.02, 20.67], [-9.38, 1.05, 21.15], [-0.12, 6.48, 22.9], [-9.36, 0.98, 23.39], [-0.56, 4.72, 25.38], [-9.46, -1.73, 46.72], [-2.87, 3.19, 46.08], [-7.36, 1.55, 45.95], [-3.97, 1.55, 45.68], [-0.77, 3.19, 45.84], [-5.6, 3.19, 45.61], [-8.36, 3.19, 44.67], [-1.29, 1.55, 44.21], [-4.2, 1.55, 43.72], [-8.94, 1.55, 43.3], [-5.62, 3.18, 43.36], [-2.46, 3.19, 42.98], [-6.84, 1.55, 42.71], [-9.41, 3.19, 42.14], [-4.73, 3.19, 41.47], [-2.18, 1.54, 40.98], [-7.27, 3.19, 40.77], [-0.89, 3.17, 40.33], [-4.21, 1.55, 40.3], [-8.94, 1.55, 39.95], [-6.1, 1.53, 39.37], [-3.77, 3.19, 38.84], [-0.94, 3.17, 38.27], [-5.67, 3.18, 37.91], [-8.98, 1.55, 37.89], [-2.61, 1.53, 37.45], [-7.7, 3.19, 37.23], [-5.14, 1.54, 36.74], [-0.41, 1.54, 36.0], [-2.96, 3.19, 35.51], [-7.34, 1.53, 35.29], [-4.25, 1.55, 34.86], [-0.93, 3.18, 34.83], [-5.67, 3.17, 34.48], [-8.51, 3.19, 33.9], [-1.37, 1.54, 33.37], [-4.2, 1.55, 32.79], [-8.94, 1.55, 32.44], [-5.63, 3.17, 32.42], [-2.53, 3.19, 31.98], [-6.91, 1.54, 31.76], [-9.47, 3.19, 31.27], [-4.73, 3.18, 30.54], [-2.18, 1.54, 30.01], [-7.23, 3.21, 29.77], [-0.88, 3.17, 29.41], [-4.25, 1.55, 29.4], [-8.91, 1.56, 29.02], [-6.07, 1.56, 28.4], [-3.8, 3.17, 27.92], [-0.96, 3.06, 27.38], [-5.62, 3.16, 26.86], [-8.73, 1.64, 27.02], [-2.66, 1.46, 26.76], [-7.67, 3.32, 26.58], [-5.14, 1.46, 25.72], [-9.46, 1.55, 46.72], [-2.87, -0.09, 46.08], [-7.36, -1.73, 45.95], [-3.97, 4.83, 45.68], [-0.77, -0.09, 45.84], [-5.6, -0.09, 45.61], [-8.36, -0.09, 44.67], [-1.29, 4.83, 44.21], [-4.2, 4.83, 43.72], [-8.94, -1.73, 43.3], [-5.62, -0.09, 43.36], [-2.46, -0.09, 42.98], [-6.84, -1.73, 42.71], [-9.41, -0.09, 42.14], [-4.73, -0.09, 41.47], [-2.18, 4.81, 40.98], [-7.27, -0.09, 40.77], [-0.89, -0.11, 40.33], [-4.21, 4.83, 40.3], [-8.94, -1.73, 39.95], [-6.1, -1.74, 39.37], [-3.77, -0.09, 38.84], [-0.94, -0.1, 38.27], [-5.67, -0.1, 37.91], [-8.98, -1.73, 37.89], [-2.61, 4.81, 37.45], [-7.7, -0.09, 37.23], [-5.14, -1.74, 36.74], [-0.41, 4.82, 36.0], [-2.96, -0.09, 35.51], [-7.34, -1.74, 35.29], [-4.25, 4.83, 34.86], [-0.93, -0.1, 34.83], [-5.67, -0.11, 34.48], [-8.51, -0.09, 33.9], [-1.37, 4.81, 33.37], [-4.2, 4.83, 32.79], [-8.94, -1.73, 32.44], [-5.63, -0.1, 32.42], [-2.53, -0.09, 31.98], [-6.91, -1.74, 31.76], [-9.47, -0.09, 31.27], [-4.74, -0.1, 30.54], [-2.16, 4.82, 29.99], [-7.24, -0.08, 29.77], [-0.87, -0.09, 29.4], [-4.22, 4.82, 29.37], [-8.87, -1.71, 29.08], [-6.03, -1.74, 28.39], [-3.78, -0.14, 27.94], [-0.87, -0.03, 27.35], [-5.65, -0.16, 26.91], [-8.89, -1.66, 27.07], [-2.48, 4.74, 26.73], [-7.69, -0.06, 26.62], [-5.06, 4.82, 25.57]], "largest_force_eV_per_A": 0.037}, "notes_on_the_results": {"warnings": ["The joined cell has rearranged, moving an atom of F in YOF by 3.3 Å, and another search could end elsewhere.", "The crystals have begun to react or mix, and the values include that. These atoms have lost at least half of their shortest bonds to their own crystal, and are bonded to the other: 1 F of YOF (from Y to Sc)."]}, "run_times": ["structure search with the learned potential PET-MAD and D3 (202 atoms): 425 s on 16 vCPUs (AMD EPYC).", "r²SCAN+rVV10 potentials and edges of a bulk crystal in our DFT code, 2 runs (6 to 28 atoms): 11 to 17 s each on 16 vCPUs (AMD EPYC, Intel Xeon).", "HSE06 band edges of a bulk crystal in our DFT code (6 atoms): 9 s on 16 vCPUs (AMD EPYC).", "HSE06 band edges of a bulk crystal in our DFT code (28 atoms): 17 s on 60 vCPUs (AMD EPYC).", "r²SCAN+rVV10 relaxation of a slab in our DFT code, 3 runs (90 to 202 atoms): 124 to 1,147 s each on 16 vCPUs (Intel Xeon).", "r²SCAN+rVV10 single point of a slab in our DFT code, 3 runs (90 to 202 atoms): 18 to 239 s each on 16 vCPUs (AMD EPYC, Intel Xeon)."]}